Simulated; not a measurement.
{"material": "C2/m Gd₃BiO₃(100) on F-43m ThNiSn(110)", "family": "junctions of semiconductors and insulators", "design": {"substrate": "ThNiSn", "film": "Gd3BiO3", "fit": 1}, "method": "One abrupt interface between two stoichiometric slabs in vacuum, at 0 K, with the film strained to the substrate. Indices are on the axes of each space group's standard setting. Each crystal was relaxed beforehand in r²SCAN+rVV10 in VASP. The learned potential PET-MAD ranked its faces and endings, and with D3 chose the arrangement, and but for magnetic metals and some other magnets set the film's thinning and inner displacements and each slab's far face, which DFT holds as they are. r²SCAN+rVV10 in our DFT code (PAW, 480 eV, dipole correction) relaxed up to 6 Å on each side of the interface, and the same atoms of each slab alone, for up to three pairs of endings. The values are those of the pair with the highest work of separation less the cost of its two cuts, which is the potential's less what the bare slabs gain in DFT. Band edges are those of the unstrained bulk crystals in HSE06, plus any spin–orbit shift from r²SCAN in VASP, lined up by the atoms' potentials in each slab's middle, and followed to the interface along any field there.", "check_against_measurements": {"summary": "The valence offsets were compared with published measurements on 103 pairs, whatever face was measured, and the conduction offsets on 40, many of them derived from measured gaps. They were 0.91 and 0.93 eV off (root mean square). Half of the valence offsets were within 0.38 eV, but 19 missed by over 1 eV, and the worst by 3.9 eV. Sorted afterwards, those with a face that is said to be made neutral by a partly filled plane, or with a warning of a field, did no better than predicting no change, and those with a gap of over 6 eV were about 1.2 eV off. The work and the dipole are unchecked. About a fifth of the library was added after this comparison: most of its magnets, ordered alloys and semimetals, every crystal of over 24 atoms, and those with Pr, Nd or a noble gas.", "properties": {"valence offset": {"bar": "missed, with a mean error in a change of 0.92 eV, against a bar of 0.35 and 1.76 for predicting no change", "least_change_taken_as_resolved": "0.95 eV"}, "conduction offset": {"bar": "missed, with a mean error in a change of 0.70 eV, against a bar of 0.35 and 1.42 for predicting no change", "least_change_taken_as_resolved": "0.95 eV"}}}, "known_limit": "Where our DFT code holds a lanthanide's 4f shell in the core, it uses pslibrary's PAW files with an added f projector. That projector was set by agreement with VASP, so a repeat in VASP isn't wholly independent. Our DFT code often warns that a k-mesh, which is shifted off Γ, lacks the crystal's symmetry. For 107 bulk crystals with that warning, the HSE06 gaps were within 0.1 eV of VASP's. Its effect on the slabs is untested.", "warnings": ["Spin–orbit coupling may close or invert Gd₃BiO₃'s gap, which these edges don't allow for, so they may be out by a few tenths of an eV.", "The 4f electrons of Gd are held in the core, as for a trivalent atom, by pslibrary's PAW files with an added f projector that was set by agreement with VASP.", "Nothing tests how far the two crystals would react in time, or whether this interface could be grown. Other faces, endings or oxygen contents can give very different values."], "caution": "Some of these results are doubtful; see the notes after them.", "substrate": {"formula": "ThNiSn", "space_group": "F-43m", "lattice_lengths_A": [6.542, 6.542, 6.542], "face": "(110)", "cells_in_the_ending": 1, "outer_planes_before_relaxing": "ThNiSn, ThNiSn at 2.3 Å", "on_the_relaxed_bare_face": "each element's outermost atom lies at a depth of 0.0 Å for Sn, 0.1 Å for Th and 0.3 Å for Ni", "hse06_gap_eV": 0.23, "r2scan_rvv10_gap_without_spin_orbit_coupling_eV": 0.43, "spin_orbit_coupling_included": true, "bare_ionisation_energy_eV": 3.72, "bare_electron_affinity_eV": 3.49}, "film": {"formula": "Gd3BiO3", "space_group": "C2/m", "lattice_lengths_A": [13.196, 3.935, 11.794], "face": "(100)", "cells_in_the_ending": 1, "outer_planes_before_relaxing": "O, Gd₂Bi at 0.7 Å, GdO at 1.1 Å, O at 1.5 Å", "on_the_relaxed_bare_face": "each element's outermost atom lies at a depth of 0.0 Å for O, 0.5 Å for Bi and 0.7 Å for Gd", "note": "The lattice lengths are the unstrained crystal's, and the bare levels the strained film's.", "hse06_gap_eV": 0.62, "r2scan_rvv10_gap_without_spin_orbit_coupling_eV": 0.48, "spin_orbit_coupling_included": true, "bare_ionisation_energy_eV": 2.53, "bare_electron_affinity_eV": 1.91}, "fit": "2 cells of Gd₃BiO₃(100) on 3 of ThNiSn(110), with [010] along [1-1-2], in 90.8 Å² and 202 atoms; the film is strained by +1.8% and −3.9% in the plane and −0.1% along its normal", "values": {"valence_offset_eV": 0.7, "conduction_offset_eV": 1.09, "work_of_separation_J_per_m2": 1.38, "shortest_distance_across_A": 2.23, "interface_dipole_eV": -0.5, "alignment": "a broken gap (type III), with the lower conduction edge in ThNiSn and the higher valence edge in Gd₃BiO₃"}, "standard_errors": {"valence_offset_eV": 0.2, "conduction_offset_eV": 0.2, "interface_dipole_eV": 0.2}, "definitions": {"valence_offset_eV": "The film's valence edge less the substrate's.", "conduction_offset_eV": "The film's conduction edge less the substrate's.", "work_of_separation_J_per_m2": "The energy to part the interface into two relaxed slabs, with the film still strained.", "shortest_distance_across_A": "The shortest distance between an atom of the substrate and one of the film.", "interface_dipole_eV": "How far joining raises the film's levels against the substrate's, from where a common vacuum level puts them.", "standard_errors": "Rough allowances for tied endings, a field in a slab, charge in r²SCAN's bands or a semimetal's gap on the k-mesh. They aren't statistical, and leave out the method's own error."}, "search": ["the learned potential PET-MAD, with D3's dispersion, relaxed 32 placings, and has a work of separation of 1.42 J/m² for this one", "ThNiSn ends, before relaxing and in one cell of its face, in ThNiSn, ThNiSn at 2.3 Å", "Gd₃BiO₃ ends, before relaxing and in one cell of its face, in O, Gd₂Bi at 0.7 Å, GdO at 1.1 Å, O at 1.5 Å", "the potential has no spin, and was given Y in place of Gd"], "other_endings": [], "bonding": "shortest distance across 2.23 Å (O–Th, the film's atom first); contacts within 1.17 times their covalent radii and 0.7 Å of both atoms' shortest: O–Th 1.1 per nm² at 2.23 Å, Gd–Ni 3.3 per nm² at 3.15–3.45 Å, Bi–Th 3.3 per nm² at 3.33–3.88 Å, Gd–Sn 6.6 per nm² at 3.45–3.71 Å, Gd–Th 3.3 per nm² at 3.64–3.83 Å", "structure": {"cell_A": [[4.626, 6.542, 0.0], [-9.252, 6.542, 0.0], [0.0, 0.0, 60.48]], "symbols": "Th Ni Sn Th Ni Sn Th Ni Sn Th Ni Sn Th Ni Sn Th Ni Sn Th Ni Sn Th Ni Sn Th Ni Sn Th Ni Sn Th Ni Sn Th Ni Sn Th Ni Sn Th Ni Sn Th Ni Sn Th Ni Sn Th Ni Sn Th Ni Sn Th Ni Sn Th Ni Sn Th Ni Sn Th Ni Sn Th Ni Sn Th Ni Sn Th Ni Sn Th Ni Sn Th Ni Sn Th Ni Sn Th Ni Sn Th Ni Sn O Bi Gd Gd Gd O O O O Gd Gd Gd Bi O O Bi Gd Gd Gd O O O O Gd Gd Gd Bi O O Bi Gd Gd Gd O O O O Gd Gd Gd Bi O O Bi Gd Gd Gd O O O O Gd Gd Gd Bi O O Bi Gd Gd Gd O O O O Gd Gd Gd Bi O O Bi Gd Gd Gd O O O O Gd Gd Gd Bi O O Bi Gd Gd Gd O O O O Gd Gd Gd Bi O O Bi Gd Gd Gd O O O O Gd Gd Gd Bi O", "substrate_atoms": 90, "positions_from_the_learned_potential_A": [[-2.32, 9.89, 8.05], [-4.63, 8.15, 8.2], [-2.32, 6.66, 7.94], [-4.63, 6.57, 10.27], [-2.32, 11.43, 10.29], [-4.63, 3.31, 10.31], [-2.31, 9.81, 12.62], [-0.0, 8.18, 12.62], [-2.31, 6.54, 12.62], [-4.63, 13.08, 14.93], [-2.31, 11.45, 14.93], [-4.63, 9.81, 14.93], [-2.31, 9.81, 17.24], [-4.63, 8.18, 17.24], [-2.31, 6.54, 17.24], [-4.63, 6.54, 19.56], [-2.31, 11.45, 19.56], [-4.63, 9.81, 19.56], [-2.31, 9.81, 21.87], [-4.63, 8.18, 21.87], [-2.31, 6.54, 21.87], [-4.63, 6.54, 24.18], [-6.94, 4.91, 24.18], [-4.63, 9.81, 24.18], [-2.33, 9.82, 26.53], [-4.64, 8.18, 26.46], [-2.3, 6.56, 26.5], [-4.68, 6.5, 28.79], [-6.98, 4.99, 28.59], [-4.6, 9.87, 28.97], [2.31, 3.35, 8.05], [-0.0, 1.61, 8.2], [-6.95, 6.66, 7.94], [-0.0, 0.03, 10.27], [2.31, 4.89, 10.29], [-4.63, 9.85, 10.31], [2.31, 3.27, 12.62], [-4.63, 8.18, 12.62], [-6.94, 6.54, 12.62], [0.0, 6.54, 14.93], [2.31, 4.91, 14.93], [-0.0, 3.27, 14.93], [2.31, 3.27, 17.24], [-0.0, 1.64, 17.24], [-6.94, 6.54, 17.24], [0.0, 0.0, 19.56], [2.31, 4.91, 19.56], [-0.0, 3.27, 19.56], [-6.94, 9.81, 21.87], [0.0, 1.64, 21.87], [-6.94, 6.54, 21.87], [0.0, 0.0, 24.18], [2.31, 4.91, 24.18], [-0.0, 3.27, 24.18], [-6.93, 9.82, 26.55], [-0.01, 1.6, 26.49], [-6.94, 6.56, 26.44], [-0.02, 0.04, 28.72], [2.36, 4.83, 28.73], [-0.01, 3.25, 28.9], [-2.32, 3.35, 8.05], [-0.0, 8.15, 8.2], [2.31, 6.66, 7.94], [-0.0, 6.57, 10.27], [-2.32, 4.89, 10.29], [0.0, 3.31, 10.31], [-2.31, 3.27, 12.62], [-0.0, 1.64, 12.62], [2.31, 6.54, 12.62], [-4.63, 6.54, 14.93], [-2.31, 4.91, 14.93], [-4.63, 3.27, 14.93], [-2.31, 3.27, 17.24], [0.0, 8.18, 17.24], [2.31, 6.54, 17.24], [-0.0, 6.54, 19.56], [-2.31, 4.91, 19.56], [-4.63, 3.27, 19.56], [-2.31, 3.27, 21.87], [0.0, 8.18, 21.87], [2.31, 6.54, 21.87], [-0.0, 6.54, 24.18], [-2.31, 4.91, 24.18], [-4.63, 3.27, 24.18], [-2.31, 3.29, 26.54], [0.01, 8.16, 26.52], [2.32, 6.55, 26.46], [0.1, 6.5, 28.75], [-2.29, 4.89, 28.63], [-0.02, 9.8, 28.87], [0.45, 2.36, 52.54], [-4.74, 3.56, 52.27], [1.0, 6.88, 51.87], [-3.29, 9.91, 51.82], [-0.23, 0.38, 51.76], [-7.62, 5.61, 51.54], [-1.95, 1.6, 51.2], [-1.8, 3.95, 49.76], [-3.08, 9.76, 49.62], [-1.22, 8.45, 49.4], [-7.43, 5.48, 49.15], [-2.36, 1.89, 48.99], [3.33, 5.24, 49.04], [-4.37, 3.32, 48.4], [-7.36, 5.43, 46.93], [-1.16, 3.49, 46.26], [-0.03, 0.3, 46.28], [-4.34, 3.29, 46.16], [-3.56, 10.08, 45.92], [-4.01, 5.52, 45.81], [-5.25, 11.33, 45.48], [-0.52, 0.59, 44.08], [-4.06, 3.12, 43.73], [-2.21, 1.83, 43.63], [-3.74, 5.35, 43.38], [1.21, 1.8, 43.27], [-6.93, 5.14, 43.28], [1.59, 6.48, 42.61], [-3.73, 5.31, 41.14], [-9.09, 6.65, 40.47], [-3.34, 9.99, 40.49], [1.61, 6.45, 40.37], [-4.55, 3.42, 40.13], [-2.69, 2.13, 40.02], [-6.24, 4.67, 39.69], [-6.13, 7.01, 38.29], [1.88, 6.28, 37.94], [-5.52, 11.53, 37.84], [-2.42, 1.96, 37.59], [-6.72, 4.96, 37.48], [-0.98, 8.3, 37.49], [-8.65, 6.36, 36.82], [-2.31, 1.91, 35.36], [-5.44, 6.53, 34.73], [-4.4, 3.42, 34.68], [-8.57, 6.29, 34.55], [1.46, 6.61, 34.38], [0.91, 2.0, 34.11], [-0.27, 7.87, 34.01], [-4.79, 3.76, 32.5], [-8.36, 6.18, 32.18], [-6.56, 4.89, 31.59], [1.19, 1.89, 31.82], [-3.02, 4.84, 31.73], [-2.06, 1.46, 31.34], [-2.58, 9.41, 31.49], [2.76, 5.63, 52.54], [-2.43, 6.83, 52.27], [-1.31, 3.61, 51.87], [-5.6, 6.64, 51.82], [2.09, 3.66, 51.76], [-5.31, 8.88, 51.54], [0.36, 4.88, 51.2], [0.51, 7.22, 49.76], [-5.39, 6.49, 49.62], [-3.53, 5.18, 49.4], [-5.12, 8.75, 49.15], [-0.04, 5.16, 48.99], [1.01, 1.96, 49.04], [-2.06, 6.59, 48.4], [-5.05, 8.7, 46.93], [1.15, 6.76, 46.26], [2.28, 3.57, 46.28], [-2.03, 6.56, 46.16], [-5.87, 6.81, 45.92], [-1.7, 8.79, 45.81], [-7.56, 8.06, 45.48], [1.8, 3.86, 44.08], [-1.75, 6.39, 43.73], [0.1, 5.1, 43.63], [-1.43, 8.62, 43.38], [3.52, 5.07, 43.27], [-4.61, 8.41, 43.28], [-0.72, 3.21, 42.61], [-1.41, 8.58, 41.14], [-6.78, 9.92, 40.47], [-5.65, 6.72, 40.49], [-0.71, 3.18, 40.37], [-2.24, 6.69, 40.13], [-0.38, 5.4, 40.02], [-3.93, 7.94, 39.69], [-3.82, 10.28, 38.29], [-0.43, 3.01, 37.94], [-7.83, 8.26, 37.84], [-0.1, 5.23, 37.59], [-4.41, 8.23, 37.48], [-3.29, 5.02, 37.49], [-6.34, 9.63, 36.82], [-0.02, 5.18, 35.36], [-3.13, 9.79, 34.79], [-2.06, 6.6, 34.7], [-6.31, 9.6, 34.61], [-0.87, 3.32, 34.39], [3.28, 5.29, 34.16], [-2.58, 4.51, 33.93], [-2.47, 6.86, 32.53], [-6.13, 9.4, 32.37], [-4.2, 8.19, 32.08], [-5.7, 11.52, 31.82], [-0.81, 8.26, 31.9], [0.36, 5.04, 31.68], [-4.76, 6.27, 31.03]], "relaxed_positions_A": [[-2.32, 9.89, 8.05], [-4.63, 8.15, 8.2], [-2.32, 6.66, 7.94], [-4.63, 6.57, 10.27], [-2.32, 11.43, 10.29], [-4.63, 3.31, 10.31], [-2.31, 9.81, 12.62], [0.0, 8.18, 12.62], [-2.31, 6.54, 12.62], [-4.63, 13.08, 14.93], [-2.31, 11.45, 14.93], [-4.63, 9.81, 14.93], [-2.31, 9.81, 17.24], [-4.63, 8.18, 17.24], [-2.31, 6.54, 17.24], [-4.63, 6.54, 19.56], [-2.31, 11.45, 19.56], [-4.63, 9.81, 19.56], [-2.31, 9.81, 21.87], [-4.63, 8.18, 21.87], [-2.31, 6.54, 21.87], [-4.63, 6.54, 24.18], [-6.94, 4.91, 24.18], [-4.63, 9.81, 24.18], [-2.34, 9.86, 26.52], [-4.63, 8.18, 26.42], [-2.29, 6.61, 26.48], [-4.67, 6.53, 28.78], [-7.0, 5.02, 28.57], [-4.63, 9.89, 28.98], [2.31, 3.35, 8.05], [-0.0, 1.61, 8.2], [-6.95, 6.66, 7.94], [-0.0, 0.03, 10.27], [2.31, 4.89, 10.29], [-4.63, 9.85, 10.31], [2.31, 3.27, 12.62], [-4.63, 8.18, 12.62], [-6.94, 6.54, 12.62], [0.0, 6.54, 14.93], [2.31, 4.91, 14.93], [0.0, 3.27, 14.93], [2.31, 3.27, 17.24], [0.0, 1.64, 17.24], [-6.94, 6.54, 17.24], [0.0, 0.0, 19.56], [2.31, 4.91, 19.56], [0.0, 3.27, 19.56], [-6.94, 9.81, 21.87], [0.0, 1.64, 21.87], [-6.94, 6.54, 21.87], [0.0, 0.0, 24.18], [2.31, 4.91, 24.18], [0.0, 3.27, 24.18], [-6.95, 9.83, 26.53], [-0.03, 1.6, 26.49], [-6.95, 6.58, 26.44], [-0.02, 0.07, 28.72], [2.32, 4.86, 28.67], [-0.03, 3.27, 28.92], [-2.32, 3.35, 8.05], [-0.0, 8.15, 8.2], [2.31, 6.66, 7.94], [-0.0, 6.57, 10.27], [-2.32, 4.89, 10.29], [0.0, 3.31, 10.31], [-2.31, 3.27, 12.62], [0.0, 1.64, 12.62], [2.31, 6.54, 12.62], [-4.63, 6.54, 14.93], [-2.31, 4.91, 14.93], [-4.63, 3.27, 14.93], [-2.31, 3.27, 17.24], [0.0, 8.18, 17.24], [2.31, 6.54, 17.24], [0.0, 6.54, 19.56], [-2.31, 4.91, 19.56], [-4.63, 3.27, 19.56], [-2.31, 3.27, 21.87], [0.0, 8.18, 21.87], [2.31, 6.54, 21.87], [0.0, 6.54, 24.18], [-2.31, 4.91, 24.18], [-4.63, 3.27, 24.18], [-2.32, 3.33, 26.52], [0.02, 8.16, 26.52], [2.31, 6.57, 26.45], [0.09, 6.53, 28.77], [-2.26, 4.91, 28.55], [-0.05, 9.82, 28.86], [0.55, 2.35, 52.62], [-4.64, 3.55, 52.35], [1.1, 6.87, 51.95], [-3.19, 9.9, 51.9], [-0.13, 0.38, 51.83], [-7.52, 5.6, 51.62], [-1.85, 1.6, 51.27], [-1.7, 3.94, 49.84], [-2.98, 9.75, 49.69], [-1.12, 8.44, 49.48], [-7.33, 5.47, 49.22], [-2.26, 1.89, 49.06], [3.43, 5.23, 49.12], [-4.27, 3.31, 48.48], [-7.26, 5.42, 47.01], [-1.06, 3.48, 46.34], [0.07, 0.29, 46.36], [-4.24, 3.29, 46.24], [-3.46, 10.07, 45.99], [-3.92, 5.51, 45.89], [-5.15, 11.32, 45.55], [-0.42, 0.58, 44.15], [-3.97, 3.12, 43.81], [-2.11, 1.82, 43.71], [-3.64, 5.34, 43.46], [1.31, 1.79, 43.35], [-6.83, 5.13, 43.36], [1.69, 6.47, 42.69], [-3.63, 5.3, 41.22], [-8.99, 6.64, 40.55], [-3.24, 9.99, 40.57], [1.71, 6.44, 40.45], [-4.45, 3.41, 40.2], [-2.59, 2.12, 40.1], [-6.14, 4.66, 39.76], [-6.03, 7.01, 38.36], [1.98, 6.27, 38.02], [-5.42, 11.52, 37.92], [-2.32, 1.95, 37.67], [-6.62, 4.95, 37.56], [-0.88, 8.29, 37.57], [-8.55, 6.36, 36.9], [-2.21, 1.9, 35.43], [-5.34, 6.55, 34.73], [-4.34, 3.44, 34.73], [-8.46, 6.28, 34.6], [1.54, 6.61, 34.48], [1.01, 2.0, 34.13], [-0.18, 7.87, 34.02], [-4.7, 3.76, 32.52], [-8.3, 6.2, 32.21], [-6.47, 4.91, 31.67], [1.26, 1.89, 31.84], [-2.9, 4.83, 31.72], [-1.97, 1.49, 31.26], [-2.49, 9.42, 31.4], [2.86, 5.62, 52.62], [-2.33, 6.82, 52.35], [-1.21, 3.6, 51.95], [-5.5, 6.63, 51.9], [2.19, 3.65, 51.83], [-5.21, 8.88, 51.62], [0.46, 4.87, 51.27], [0.61, 7.22, 49.84], [-5.29, 6.48, 49.69], [-3.43, 5.17, 49.48], [-5.02, 8.74, 49.22], [0.06, 5.16, 49.06], [1.11, 1.96, 49.12], [-1.96, 6.58, 48.48], [-4.95, 8.69, 47.01], [1.25, 6.76, 46.34], [2.38, 3.56, 46.36], [-1.93, 6.56, 46.24], [-5.77, 6.8, 45.99], [-1.6, 8.78, 45.89], [-7.46, 8.05, 45.55], [1.9, 3.85, 44.15], [-1.65, 6.39, 43.81], [0.2, 5.09, 43.71], [-1.33, 8.61, 43.46], [3.62, 5.06, 43.35], [-4.51, 8.4, 43.36], [-0.62, 3.2, 42.69], [-1.31, 8.58, 41.22], [-6.68, 9.91, 40.55], [-5.55, 6.72, 40.57], [-0.61, 3.17, 40.45], [-2.14, 6.68, 40.2], [-0.28, 5.39, 40.1], [-3.83, 7.93, 39.76], [-3.72, 10.28, 38.36], [-0.33, 3.0, 38.02], [-7.73, 8.25, 37.92], [-0.01, 5.22, 37.67], [-4.31, 8.22, 37.56], [-3.19, 5.02, 37.57], [-6.24, 9.63, 36.9], [0.1, 5.16, 35.44], [-3.04, 9.8, 34.77], [-2.01, 6.63, 34.72], [-6.21, 9.59, 34.65], [-0.78, 3.33, 34.47], [3.37, 5.29, 34.17], [-2.5, 4.52, 33.94], [-2.39, 6.87, 32.54], [-6.06, 9.42, 32.36], [-4.13, 8.21, 32.04], [-5.62, 11.55, 31.85], [-0.71, 8.26, 31.88], [0.45, 5.06, 31.73], [-4.65, 6.25, 30.99]], "largest_force_eV_per_A": 0.054}, "notes_on_the_results": {"warnings": ["Alone, the slab of ThNiSn has states deep in its gap, as a face that isn't fully reconstructed does. Its bare levels, the dipole and the work may therefore be far from a real surface's, and so may the line-up where the crystals hardly bond.", "The slab of Gd₃BiO₃ carries a field, by which its levels are put 0.48 eV higher at the interface than in its middle. The values are less sure for that.", "In r²SCAN's narrower gaps the two crystals' bands overlap, so charge that passes between them may make the offsets too small."]}, "run_times": ["structure search with the learned potential PET-MAD and D3 (202 atoms): 338 s on 16 vCPUs (AMD EPYC).", "r²SCAN+rVV10 potentials and edges of a bulk crystal in our DFT code (3 atoms): 6 s on 16 vCPUs (AMD EPYC).", "HSE06 band edges of a bulk crystal in our DFT code (3 atoms): 14 s on 16 vCPUs (AMD EPYC).", "r²SCAN+rVV10 potentials and edges of a bulk crystal in our DFT code (14 atoms): 13 s on 16 vCPUs (Intel Xeon).", "HSE06 band edges of a bulk crystal in our DFT code (14 atoms): 165 s on 16 vCPUs (Intel Xeon).", "r²SCAN+rVV10 relaxation of a slab in our DFT code, 3 runs (112 to 202 atoms): 1,000 to 9,049 s each on 16 vCPUs (Intel Xeon).", "r²SCAN+rVV10 single point of a slab in our DFT code (202 atoms): 5,379 s on 60 vCPUs (Intel Xeon).", "r²SCAN+rVV10 relaxation of a slab in our DFT code (90 atoms): 536 s on 16 vCPUs (Intel Xeon).", "r²SCAN+rVV10 single point of a slab in our DFT code (90 atoms): 157 s on 16 vCPUs (Intel Xeon).", "r²SCAN+rVV10 single point of a slab in our DFT code (112 atoms): 796 s on 16 vCPUs (Intel Xeon)."]}